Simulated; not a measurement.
{"reaction": "Si(CH3)3(N(CH3)2) + H → Si(CH2)(CH3)2(N(CH3)2) + H2", "what": "Abstraction in the gas: H takes H from C.", "about": "One reaction of two uncharged molecules in the gas. The first is a precursor for atomic layer or chemical vapour deposition, a fragment of one or the product of its earlier exchanges, and the other a co-reactant, etchant, by-product or radical that it may meet. Such reactions run where doses overlap, and are only analogues of those on a surface. The reaction was listed by rule, so the same pair may react faster in another way, and its molecules may never have been made. Each is taken as a monomer, though some, such as BH3 and many of Al's, dimerise. Formulas show which atoms are joined, and no multiple bonds.", "method": {"program": "PySCF 2.15.1, in Gaussian basis sets with density fitting. Elements beyond Kr have scalar-relativistic core potentials, and lighter ones no relativity.", "search": "The learned potential OrbMol-v2 searched each molecule's shapes, conformers and spins. It sought the path from random guesses with the bonds half made, and by drawing the free molecules together, and followed each saddle down on both sides. Isomers of one complex are taken to interconvert freely.", "structures": "The lowest few forms of each molecule and the lowest path's saddles were relaxed in ωB97X-D3(BJ), in def2-TZVP with def2-SVP on C and H. So were that path's intermediates, and the reactants' complex and the deepest one where the potential binds them by over 34 kJ/mol, in one whole spin. That functional also gave the harmonic vibrations (by finite differences), the dipoles, the Mayer bond orders and the Hirshfeld charges, whose free atoms are spherical, spin-restricted Hartree–Fock ones.", "energies": "Single points on those structures in def2-TZVPD, with no counterpoise correction. ωB97M-V is the main method, and each molecule has the spin that is lowest in it. Open shells are unrestricted, and so is a singlet saddle, pair's complex or molecule with a partly filled d shell, where ωB97X-D3(BJ) finds that lower. Those states were tested for stability only in that functional, from which the others start. The d⁰ molecules of Cr, Ru and Os were tested too, unless a doubt says otherwise, but are taken as open shells only where all four functionals prefer that by 8 kJ/mol or more, since exact exchange favours it. Other singlet molecules are restricted and untested. r²SCAN has no exact exchange, and usually puts barriers too low. Spin–orbit coupling is left out, but for the levels of free O, OH and halogen atoms, which are from separate first-order PBE0 runs in our DFT code.", "CCSD(T)": "On restricted Hartree–Fock orbitals with a frozen core, in def2-TZVPP, plus MP2's change on going to def2-QZVPP. It isn't extrapolated to a complete basis. Transition metals' outer s and p shells, and the d shells of Ga to Br and In to I, are correlated in these valence bases with no counterpoise correction, which overbinds their saddles and complexes (by up to 26 kJ/mol, or 39%, in a few tests in MP2).", "thermal_terms": "Ideal gases at 1 bar, of rigid rotors with unscaled harmonic vibrations, each in one conformer. The entropy of modes under about 100 cm⁻¹ is damped by Grimme's formula. All the methods share these terms.", "rates": "Transition-state theory from the free reactants over each saddle, with Eckart's tunnelling. That is in series with their meeting, as hard spheres 5 Å across, and with the products' parting, by detailed balance with such a meeting (or for a single product, with its falling apart at kT/h). They're forward rates, in the limit of high pressure, with any complex in a steady state. An error of 10 kJ/mol changes one eightfold at 300 °C. The shared entropies' error can be tenfold too, and isn't in the spread."}, "known_errors": ["Against measurements on small molecules, ωB97M-V missed three of our five marks. Its reaction enthalpies are off by 7 kJ/mol on average (8%) in 27 cases with no transition metal, which passed, and by 20 (24%) in 14 with one, which missed. Its 16 rates of abstraction are off threefold on average, which passed. Its 12 other rates are off twentyfold, and their changes between like cases by 106%, which missed. The worst are its only two of transition metals: Ti(NMe2)4 with NH3 is ten million times too slow, for no known reason, and Fe(CO)4 with H2, which changes spin, 20,000 times too fast. Its 20 activation energies are off by 7 kJ/mol (42%), which missed. In that order CCSD(T), which lacks that Ti case, is off by 6%, 16%, elevenfold, eightfold and 21%. Four more cases have no calculated rate. Nearly all the rates are of silanes and germanes, and none is of Mo, W, Ru, Rh or Ir, nor of an exchange between centres, a silylation, an addition to an oxo or a transfer of O.", "In 47 random cases with a rate, most of them small, a separate search from other random starts gave one over ten times higher in 1 (2%), by 300,000 times, and over ten times lower in 2.", "DFT refines only the potential's lowest saddle for a stage, unless that fails. "], "molecules": {"Si(CH3)3(N(CH3)2)": {"spin": "singlet", "reacting_bonds": ["C–H 1.10 Å, order 0.92"], "charges_e": ["C -0.24"], "dipole_D": 0.31, "symmetry_number": 1}, "H": {"spin": "doublet", "dipole_D": 0.0, "symmetry_number": 1}, "Si(CH2)(CH3)2(N(CH3)2)": {"spin": "doublet", "dipole_D": 0.34, "symmetry_number": 1}, "H2": {"spin": "singlet", "reacting_bonds": ["H–H 0.76 Å, order 1.00"], "dipole_D": 0.0, "symmetry_number": 2}}, "reaction_enthalpy_at_298_K_kJ_mol": {"ωB97M-V": -7.5, "PW6B95-D3(BJ)": -11.0, "PBE0-D3(BJ)": -5.2, "r²SCAN-D4": -25.5, "CCSD(T)": -13.7, "range": "20.3 kJ/mol, 161% of their mean size", "signs": "agree"}, "of_which_zero_point_kJ_mol": -9.3, "reaction_entropy_at_298_K_J_mol_K": 23.6, "ωB97M-V_reaction_free_energy_at_1_bar_kJ_mol": {"100 °C": -16.2, "200 °C": -18.6, "300 °C": -21.0, "400 °C": -23.4}, "paths": [{"whole_spin": "doublet", "tries": 176, "path": "The lowest found. A lower one may exist.", "stages": [{"saddle_between": "the reactants' complex and the products' complex, by descents on the potential, whose saddle is like this one", "imaginary_mode_cm-1": "1439i", "enthalpy_over_the_free_reactants_at_298_K_kJ_mol": {"ωB97M-V": 35.0, "PW6B95-D3(BJ)": 25.7, "PBE0-D3(BJ)": 22.0, "r²SCAN-D4": 4.6, "range": "30.4 kJ/mol, 139% of their mean size", "signs": "agree"}, "of_which_zero_point_kJ_mol": -5.7, "entropy_at_298_K_J_mol_K": -96.6, "parting": ["C–H 1.37 Å, order 0.45"], "forming": ["H–H 0.94 Å, order 0.51"], "charge_on_the_first_reactants_atoms_e": 0.03, "spin_on_them": 0.6, "structure_Å": "C 0.00 0.00 0.00; H 0.69 0.77 0.36; H 0.48 -0.52 -0.86; H -0.12 -0.74 0.81; N -1.28 0.59 -0.35; C -2.24 -0.41 -0.79; H -2.41 -1.16 0.00; H -3.21 0.06 -1.00; H -1.91 -0.95 -1.70; Si -1.35 2.20 -0.97; C -3.12 2.80 -0.94; H -3.16 3.86 -1.21; H -3.76 2.26 -1.65; H -3.56 2.69 0.07; C -0.27 3.32 0.07; H 0.80 3.09 -0.05; H -0.41 4.36 -0.25; H -0.52 3.24 1.13; C -0.75 2.32 -2.74; H -1.37 1.85 -3.52; H -0.88 3.65 -3.05; H 0.32 2.15 -2.93; H -0.95 4.55 -3.30"}]}], "rates": {"°C": [100, 200, 300, 400], "log10_rate_constant_cm3_per_molecule_and_s": {"ωB97M-V": [-15.7, -14.8, -14.1, -13.6], "PW6B95-D3(BJ)": [-14.5, -13.8, -13.3, -12.9], "PBE0-D3(BJ)": [-14.0, -13.4, -12.9, -12.6], "r²SCAN-D4": [-11.7, -11.5, -11.4, -11.3], "range": [4.0, 3.3, 2.7, 2.3]}, "ωB97M-V_log10_chance_per_collision": [-7.1, -6.2, -5.6, -5.1], "ωB97M-V_limited_at_300_°C_by": "a saddle", "ωB97M-V_tunnelling_factor_at_the_highest_saddle": [4.3, 2.4, 1.8, 1.5]}, "run_times": ["search over shapes, conformers and spins, with the learned potential OrbMol-v2, 3 runs (2 to 22 atoms): 12 to 75 s each on 4 vCPUs (AMD EPYC, Intel Xeon).", "ωB97X-D3(BJ) relaxations and vibrations, and single points in four functionals, in PySCF, 2 runs (21 to 22 atoms): 660 to 1,095 s each on 8 vCPUs (AMD EPYC).", "ωB97X-D3(BJ) relaxations and vibrations, and single points in four functionals, in PySCF, 2 runs (1 to 2 atoms): 3 to 8 s each on 4 vCPUs (AMD EPYC).", "search for a reaction's path, with the learned potential OrbMol-v2, 2 runs (23 atoms): 504 to 581 s each on 16 vCPUs (AMD EPYC).", "ωB97X-D3(BJ) saddle search and vibrations, and single points in four functionals, in PySCF (23 atoms): 1,305 s on 8 vCPUs (AMD EPYC).", "CCSD(T) in a triple-zeta basis, and MP2 in that and a quadruple-zeta one, in PySCF, 2 runs (21 to 22 atoms): 2,165 to 10,765 s each on 32 vCPUs (AMD EPYC).", "CCSD(T) in a triple-zeta basis, and MP2 in that and a quadruple-zeta one, in PySCF, 2 runs (1 to 2 atoms): 2 to 4 s each on 4 vCPUs (AMD EPYC)."]}